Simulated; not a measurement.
{"material": "Pm-3m BaNbO₃(100) on I4₁/amd ZrSiO₄(110)", "family": "metals on semiconductors and insulators", "design": {"substrate": "ZrSiO4", "film": "BaNbO3", "fit": 1}, "method": "One abrupt interface between two stoichiometric slabs in vacuum, at 0 K, with the film strained to the substrate. Indices are on the axes of each space group's standard setting. Each crystal was relaxed beforehand in r²SCAN+rVV10 in VASP. The learned potential PET-MAD ranked its faces and endings, and with D3 chose the arrangement, and but for magnetic metals and some other magnets set the film's thinning and inner displacements and each slab's far face, which DFT holds as they are. r²SCAN+rVV10 in our DFT code (PAW, 480 eV, dipole correction) relaxed up to 6 Å on each side of the interface, and the same atoms of each slab alone, for up to three pairs of endings. The values are those of the pair with the highest work of separation less the cost of its two cuts, which is the potential's less what the bare slabs gain in DFT. Band edges are those of the unstrained bulk crystals in HSE06, plus any spin–orbit shift from r²SCAN in VASP, lined up by the atoms' potentials in each slab's middle, and followed to the interface along any field there.", "check_against_measurements": {"summary": "The barriers were compared with published measurements on 249 pairs, whatever face was measured and with a pair's two barriers related by its measured gap, and were 0.45 eV off for electrons and 0.53 for holes (root mean square), with the largest misses on wide gaps. Their differences between two substrates under one metal beat predicting none, though for electrons only narrowly without the gaps of over 5 eV, but those between two metals on one substrate didn't: they were 0.44 eV off against 0.38, though 70% of those measured at 0.2 eV or more had the right sign. The works were compared with those of 62 pairs, mostly from liquid drops on ceramics or glass and then raised by 28% (the median by which the solid metals' calculated surface energies exceed their liquids' measured surface tensions), and were 0.76 J/m² too high on average, most of all on nitrides, SiC and diamond, and their differences were worse than predicting none (1.04 against 0.54 J/m²). The dipole is unchecked. Where two metals' barriers were calculated to differ by 0.65 eV or more, the measured difference was typically a third of that, so a ranking of metals is the calculation's, and may not hold in real contacts. The 25 electron barriers that were calculated at 0.6 eV or less, with 1.5 eV or more for holes, were 0.5 eV too low on average. About a fifth of the library was added after this comparison: most of its magnets, ordered alloys and semimetals, every crystal of over 24 atoms, and those with Pr, Nd or a noble gas. Eleven electron barriers with those metals, seven of them Cr's, were then 0.77 eV off, or 0.43 without Cr on BN, which was 2.2 eV too low. Three more were stopped unfinished.", "properties": {"electron barrier": {"bar": "missed, with an error in a change of substrate of 0.63 eV, against a bar of 0.40 and 1.31 for predicting no change", "least_change_taken_as_resolved": "0.65 eV"}, "hole barrier": {"bar": "missed, with an error in a change of substrate of 0.80 eV, against a bar of 0.40 and 1.71 for predicting no change", "least_change_taken_as_resolved": "0.8 eV"}}, "failed": {"a barrier's change between two metals on one substrate": "an error of 0.44 eV, against a bar of 0.40 and 0.38 for predicting no change", "work of separation": "an error in a change of 1.04 J/m², against a bar of 0.45 and 0.54 for predicting no change"}}, "known_limit": "Against measurements of liquid metals on crystals with a gap, this method's works of separation did worse than predicting no change. They are those of ideal, clean faces, and can be many times the measured ones, above all on diamond, SiC and nitrides.", "warnings": ["BaNbO₃ is taken to have no magnetic order, and so has no spin here, whether or not r²SCAN would give it a moment.", "Nothing tests how far the two crystals would react in time, or whether this interface could be grown. Other faces, endings or oxygen contents can give very different values."], "substrate": {"formula": "ZrSiO4", "space_group": "I4_1/amd", "lattice_lengths_A": [6.605, 6.605, 5.99], "face": "(110)", "cells_in_the_ending": 1, "outer_planes_before_relaxing": "O₂, ZrSi at 0.9 Å, O₂ at 1.7 Å, O₂ at 2.3 Å", "on_the_relaxed_bare_face": "each element's outermost atom lies at a depth of 0.0 Å for O, 0.8 Å for Si and 1.0 Å for Zr", "hse06_gap_eV": 6.49, "r2scan_rvv10_gap_without_spin_orbit_coupling_eV": 5.27, "spin_orbit_coupling_included": true, "bare_ionisation_energy_eV": 9.27, "bare_electron_affinity_eV": 2.78}, "film": {"formula": "BaNbO3", "space_group": "Pm-3m", "lattice_lengths_A": [4.087, 4.087, 4.087], "face": "(100)", "cells_in_the_ending": 1, "outer_planes_before_relaxing": "NbO₂, BaO at 2.0 Å", "on_the_relaxed_bare_face": "each element's outermost atom lies at a depth of 0.0 Å for O, 0.1 Å for Nb and 1.9 Å for Ba", "note": "The lattice lengths are the unstrained crystal's, and the bare levels the strained film's.", "bare_work_function_eV": 2.49}, "fit": "5 cells of BaNbO₃(100) on 3 of ZrSiO₄(110), with [011] along [001], in 83.9 Å² and 219 atoms; the film is strained by +3.6% and −3.0% in the plane and +0.1% along its normal", "values": {"electron_barrier_eV": 1.26, "hole_barrier_eV": 5.23, "work_of_separation_J_per_m2": 1.16, "shortest_distance_across_A": 2.1, "interface_dipole_eV": -1.54}, "standard_errors": {}, "definitions": {"electron_barrier_eV": "The substrate's conduction edge less the Fermi level.", "hole_barrier_eV": "The Fermi level less the substrate's valence edge.", "work_of_separation_J_per_m2": "The energy to part the interface into two relaxed slabs, with the film still strained.", "shortest_distance_across_A": "The shortest distance between an atom of the substrate and one of the film.", "interface_dipole_eV": "How far joining raises the film's levels against the substrate's, from where a common vacuum level puts them."}, "search": ["the learned potential PET-MAD, with D3's dispersion, relaxed 32 placings of 2 pairs of endings, and has a work of separation of 1.44 J/m² for this one", "ZrSiO₄ ends, before relaxing and in one cell of its face, in O₂, ZrSi at 0.9 Å, O₂ at 1.7 Å, O₂ at 2.3 Å", "BaNbO₃ ends, before relaxing and in one cell of its face, in NbO₂, BaO at 2.0 Å"], "other_endings": ["in the same DFT with BaNbO₃ ending in BaO, NbO₂ at 2.0 Å, which ranks 0.35 J/m² behind: electron barrier 0.86 eV, hole barrier 5.62 eV, dipole −1.39 eV and work of separation 0.78 J/m², with a bare work function of 2.25 eV for BaNbO₃ and Ba–O nearest across (its joined cell's furthest atom, of O, moved 0.44 Å)"], "bonding": "shortest distance across 2.10 Å (O–Zr, the film's atom first); contacts within 1.17 times their covalent radii and 0.7 Å of both atoms' shortest: O–Zr 1.2 per nm² at 2.10 Å, Nb–O 4.8 per nm² at 2.11–2.16 Å", "structure": {"cell_A": [[3.233, 5.042, 0.0], [-13.412, 5.042, 0.0], [0.0, 0.0, 44.8]], "symbols": "O O Zr Si O O O O Zr Si O O O O Zr Si O O O O Zr Si O O O O Zr Si O O O O Zr Si O O O O Zr Si O O O O Zr Si O O O O Zr Si O O O O Zr Si O O O O Zr Si O O O O Zr Si O O O O Zr Si O O O O Zr Si O O O O Zr Si O O O O Zr Si O O O O Zr Si O O O O Zr Si O O O O Zr Si O O O O Zr Si O O O O Zr Si O O O O Zr Si O O O O Zr Si O O O O Zr Si O O Ba O Nb O O Ba O Nb O O Ba O Nb O O Ba O Nb O O Ba O Nb O O Ba O Nb O O Ba O Nb O O Ba O Nb O O Ba O Nb O O Ba O Nb O O Ba O Nb O O Ba O Nb O O Ba O Nb O O Ba O Nb O O Ba O Nb O O", "substrate_atoms": 144, "positions_from_the_learned_potential_A": [[-3.67, 6.14, 7.18], [-8.81, 8.98, 7.17], [-10.64, 5.04, 8.21], [-9.02, 7.56, 7.97], [-4.83, 7.28, 8.91], [-7.68, 7.86, 8.93], [-6.54, 5.46, 9.61], [-9.19, 4.63, 9.62], [-6.25, 7.56, 10.44], [-0.0, 0.0, 10.47], [-8.0, 6.4, 11.33], [-7.72, 3.68, 11.33], [-7.27, 8.72, 11.93], [-5.23, 6.41, 11.92], [-9.02, 7.56, 12.79], [-10.64, 5.04, 12.79], [-11.94, 4.6, 13.65], [-3.79, 5.48, 13.65], [-4.94, 8.0, 14.27], [-7.55, 7.12, 14.27], [-13.41, 5.04, 15.13], [-6.25, 7.56, 15.13], [-9.63, 3.89, 15.99], [-6.1, 6.2, 15.99], [-3.33, 6.2, 16.6], [-9.17, 8.93, 16.6], [-5.09, 5.04, 17.46], [-9.02, 7.56, 17.46], [-4.78, 7.12, 18.32], [-7.72, 8.0, 18.32], [-6.56, 5.48, 18.94], [-9.17, 4.6, 18.94], [-6.25, 7.56, 19.8], [-13.41, 5.04, 19.8], [-8.01, 6.41, 20.68], [-7.73, 3.7, 20.73], [-7.32, 8.76, 21.27], [-5.23, 6.41, 21.35], [-9.04, 7.6, 22.1], [-10.71, 5.06, 22.14], [-11.96, 4.63, 23.07], [-3.79, 5.46, 23.09], [-4.9, 7.88, 23.75], [-7.56, 7.22, 23.53], [-7.97, 5.05, 24.34], [-6.34, 7.66, 24.54], [-9.5, 4.05, 25.27], [-6.67, 6.33, 25.49], [-9.22, 6.14, 7.18], [-0.95, 3.94, 7.17], [0.46, 5.04, 8.21], [-1.16, 2.52, 7.97], [-10.37, 7.28, 8.91], [0.18, 2.82, 8.93], [-12.09, 5.46, 9.61], [1.9, 4.63, 9.62], [1.62, 2.52, 10.44], [-2.32, 5.04, 10.47], [-0.14, 1.36, 11.33], [-10.04, 8.72, 11.33], [0.6, 3.68, 11.93], [-10.78, 6.41, 11.92], [-1.16, 2.52, 12.79], [0.46, 5.04, 12.79], [-0.85, 4.6, 13.65], [-9.33, 5.48, 13.65], [-10.49, 8.0, 14.27], [0.31, 2.08, 14.27], [-2.32, 5.04, 15.13], [1.62, 2.52, 15.13], [1.47, 3.89, 15.99], [-11.65, 6.2, 15.99], [-8.88, 6.2, 16.6], [-1.3, 3.89, 16.6], [-10.64, 5.04, 17.46], [-1.16, 2.52, 17.46], [-10.33, 7.12, 18.32], [0.15, 2.96, 18.32], [-12.11, 5.48, 18.94], [1.93, 4.6, 18.94], [1.62, 2.52, 19.8], [-2.32, 5.04, 19.8], [-0.13, 1.34, 20.7], [-10.05, 8.74, 20.7], [0.65, 3.62, 21.35], [-10.83, 6.46, 21.35], [-1.14, 2.49, 22.1], [0.52, 5.02, 22.14], [-0.83, 4.59, 22.96], [-9.35, 5.5, 22.96], [-10.44, 8.01, 23.78], [0.26, 2.08, 23.79], [-10.18, 10.08, 24.59], [-11.8, 7.56, 24.59], [1.4, 3.95, 25.35], [-11.58, 6.13, 25.35], [-1.35, 1.09, 7.18], [-6.5, 3.94, 7.17], [-5.09, 5.04, 8.21], [-3.47, 7.56, 7.97], [-2.51, 2.24, 8.91], [-5.36, 2.82, 8.93], [-0.99, 5.46, 9.61], [-3.65, 4.63, 9.62], [-3.93, 2.52, 10.44], [-7.87, 5.04, 10.47], [-2.45, 6.4, 11.33], [-2.18, 3.68, 11.33], [-4.95, 3.68, 11.93], [-2.91, 1.36, 11.92], [-3.47, 7.56, 12.79], [-5.09, 5.04, 12.79], [-6.39, 4.6, 13.65], [1.76, 5.48, 13.65], [-2.63, 2.96, 14.27], [-5.24, 2.08, 14.27], [-7.86, 5.04, 15.13], [-3.93, 2.52, 15.13], [-4.08, 3.89, 15.99], [-0.55, 6.2, 15.99], [-1.01, 1.15, 16.6], [-6.85, 3.89, 16.6], [0.46, 5.04, 17.46], [-6.71, 2.52, 17.46], [-2.46, 2.08, 18.32], [-5.4, 2.96, 18.32], [-1.01, 5.48, 18.94], [-3.62, 4.6, 18.94], [-3.93, 2.52, 19.8], [-7.86, 5.04, 19.8], [-2.45, 6.38, 20.73], [-2.17, 3.68, 20.69], [-4.95, 3.67, 21.35], [-2.87, 1.32, 21.27], [-3.47, 7.56, 22.15], [-5.09, 5.04, 22.19], [-6.39, 4.62, 23.08], [1.78, 5.46, 23.08], [-2.62, 2.86, 23.53], [-5.28, 2.2, 23.76], [-2.21, 5.03, 24.34], [-3.84, 2.42, 24.54], [-3.51, 3.75, 25.5], [-0.68, 6.03, 25.27], [-9.8, 8.07, 37.54], [-11.42, 5.54, 37.63], [-11.42, 5.55, 35.62], [-7.82, 8.57, 35.62], [0.0, 0.0, 35.62], [-9.81, 8.06, 33.54], [-11.42, 5.55, 33.57], [-11.44, 5.55, 31.48], [-7.83, 8.58, 31.52], [-13.41, 5.04, 31.5], [-9.8, 8.08, 29.35], [-11.48, 5.5, 29.38], [-11.3, 5.57, 27.36], [-7.82, 8.61, 27.48], [-0.0, 0.0, 26.75], [-1.11, 6.06, 37.54], [-2.73, 3.53, 37.63], [-2.73, 3.53, 35.62], [-2.36, 1.51, 35.62], [-4.72, 3.03, 35.62], [-1.11, 6.05, 33.54], [-2.73, 3.53, 33.57], [-2.72, 3.52, 31.52], [-2.35, 1.51, 31.52], [-4.71, 3.02, 31.55], [-1.1, 6.01, 29.44], [-2.7, 3.53, 29.5], [-2.82, 3.52, 27.52], [-2.36, 1.49, 27.48], [-4.75, 2.99, 27.68], [-0.36, 2.02, 37.54], [1.24, 4.53, 37.63], [1.25, 4.54, 35.62], [-11.79, 7.56, 35.62], [-0.74, 4.04, 35.62], [-0.37, 2.01, 33.54], [1.25, 4.54, 33.57], [1.26, 4.54, 31.48], [-11.79, 7.56, 31.48], [-0.73, 4.02, 31.5], [-0.38, 2.0, 29.35], [1.3, 4.59, 29.38], [1.12, 4.51, 27.36], [-11.79, 7.57, 27.63], [-0.75, 4.02, 27.43], [-9.06, 4.04, 37.54], [-7.45, 6.55, 37.63], [-7.45, 6.56, 35.62], [-7.07, 4.54, 35.62], [-9.44, 6.05, 35.62], [-9.07, 4.03, 33.54], [-7.45, 6.56, 33.57], [-7.46, 6.56, 31.52], [-7.08, 4.54, 31.55], [-9.45, 6.06, 31.5], [-9.08, 4.07, 29.44], [-7.48, 6.56, 29.5], [-7.35, 6.56, 27.52], [-7.07, 4.53, 27.53], [-9.43, 6.06, 27.44], [-5.08, 5.05, 37.54], [-3.47, 7.56, 37.63], [-6.7, 2.52, 35.62], [-3.1, 5.55, 35.62], [-5.46, 7.06, 35.62], [-5.09, 5.04, 33.54], [-6.7, 2.52, 33.57], [-6.7, 2.52, 31.55], [-3.09, 5.54, 31.55], [-5.47, 7.06, 31.55], [-5.09, 5.04, 29.48], [-3.47, 7.56, 29.55], [-6.7, 2.52, 27.64], [-3.11, 5.56, 27.53], [-5.43, 7.1, 27.67]], "relaxed_positions_A": [[-3.67, 6.14, 7.18], [-8.81, 8.98, 7.17], [-10.64, 5.04, 8.21], [-9.02, 7.56, 7.97], [-4.83, 7.28, 8.91], [-7.68, 7.86, 8.93], [-6.54, 5.46, 9.61], [-9.19, 4.63, 9.62], [-6.25, 7.56, 10.44], [-0.0, 0.0, 10.47], [-8.0, 6.4, 11.33], [-7.72, 3.68, 11.33], [-7.27, 8.72, 11.93], [-5.23, 6.41, 11.92], [-9.02, 7.56, 12.79], [-10.64, 5.04, 12.79], [-11.94, 4.6, 13.65], [-3.79, 5.48, 13.65], [-4.94, 8.0, 14.27], [-7.55, 7.12, 14.27], [-13.41, 5.04, 15.13], [-6.25, 7.56, 15.13], [-9.63, 3.89, 15.99], [-6.1, 6.2, 15.99], [-3.33, 6.2, 16.6], [-9.17, 8.93, 16.6], [-5.09, 5.04, 17.46], [-9.02, 7.56, 17.46], [-4.78, 7.12, 18.32], [-7.72, 8.0, 18.32], [-6.56, 5.48, 18.94], [-9.17, 4.6, 18.94], [-6.25, 7.56, 19.8], [-13.41, 5.04, 19.8], [-8.01, 6.42, 20.65], [-7.72, 3.68, 20.68], [-7.28, 8.76, 21.25], [-5.24, 6.41, 21.3], [-9.03, 7.6, 22.12], [-10.67, 5.06, 22.14], [-11.96, 4.62, 23.01], [-3.78, 5.47, 23.04], [-4.89, 7.92, 23.69], [-7.58, 7.24, 23.55], [-7.94, 5.09, 24.4], [-6.3, 7.67, 24.5], [-9.51, 4.06, 25.24], [-6.47, 6.31, 25.4], [-9.22, 6.14, 7.18], [-0.95, 3.94, 7.17], [0.46, 5.04, 8.21], [-1.16, 2.52, 7.97], [-10.37, 7.28, 8.91], [0.18, 2.82, 8.93], [-12.09, 5.46, 9.61], [1.9, 4.63, 9.62], [1.62, 2.52, 10.44], [-2.32, 5.04, 10.47], [-0.14, 1.36, 11.33], [-10.04, 8.72, 11.33], [0.6, 3.68, 11.93], [-10.78, 6.41, 11.92], [-1.16, 2.52, 12.79], [0.46, 5.04, 12.79], [-0.85, 4.6, 13.65], [-9.33, 5.48, 13.65], [-10.49, 8.0, 14.27], [0.31, 2.08, 14.27], [-2.32, 5.04, 15.13], [1.62, 2.52, 15.13], [1.47, 3.89, 15.99], [-11.65, 6.2, 15.99], [-8.88, 6.2, 16.6], [-1.3, 3.89, 16.6], [-10.64, 5.04, 17.46], [-1.16, 2.52, 17.46], [-10.33, 7.12, 18.32], [0.15, 2.96, 18.32], [-12.11, 5.48, 18.94], [1.93, 4.6, 18.94], [1.62, 2.52, 19.8], [-2.32, 5.04, 19.8], [-0.14, 1.36, 20.66], [-10.04, 8.72, 20.66], [0.64, 3.64, 21.3], [-10.82, 6.44, 21.3], [-1.15, 2.49, 22.12], [0.49, 5.02, 22.14], [-0.85, 4.56, 22.94], [-9.32, 5.52, 22.94], [-10.44, 8.02, 23.71], [0.26, 2.07, 23.71], [-10.18, 10.08, 24.55], [-11.8, 7.56, 24.52], [1.39, 3.95, 25.26], [-11.56, 6.14, 25.26], [-1.35, 1.09, 7.18], [-6.5, 3.94, 7.17], [-5.09, 5.04, 8.21], [-3.47, 7.56, 7.97], [-2.51, 2.24, 8.91], [-5.36, 2.82, 8.93], [-0.99, 5.46, 9.61], [-3.65, 4.63, 9.62], [-3.93, 2.52, 10.44], [-7.87, 5.04, 10.47], [-2.45, 6.4, 11.33], [-2.18, 3.68, 11.33], [-4.95, 3.68, 11.93], [-2.91, 1.36, 11.92], [-3.47, 7.56, 12.79], [-5.09, 5.04, 12.79], [-6.39, 4.6, 13.65], [1.76, 5.48, 13.65], [-2.63, 2.96, 14.27], [-5.24, 2.08, 14.27], [-7.86, 5.04, 15.13], [-3.93, 2.52, 15.13], [-4.08, 3.89, 15.99], [-0.55, 6.2, 15.99], [-1.01, 1.15, 16.6], [-6.85, 3.89, 16.6], [0.46, 5.04, 17.46], [-6.71, 2.52, 17.46], [-2.46, 2.08, 18.32], [-5.4, 2.96, 18.32], [-1.01, 5.48, 18.94], [-3.62, 4.6, 18.94], [-3.93, 2.52, 19.8], [-7.86, 5.04, 19.8], [-2.46, 6.4, 20.67], [-2.17, 3.66, 20.65], [-4.94, 3.68, 21.3], [-2.9, 1.33, 21.25], [-3.47, 7.56, 22.16], [-5.09, 5.04, 22.17], [-6.4, 4.61, 23.04], [1.78, 5.47, 23.01], [-2.6, 2.84, 23.56], [-5.29, 2.16, 23.69], [-2.24, 4.99, 24.41], [-3.88, 2.41, 24.5], [-3.71, 3.78, 25.4], [-0.67, 6.02, 25.24], [-9.8, 8.07, 37.42], [-11.42, 5.54, 37.51], [-11.42, 5.55, 35.5], [-7.82, 8.57, 35.49], [0.0, 0.0, 35.5], [-9.81, 8.07, 33.41], [-11.42, 5.55, 33.45], [-11.43, 5.55, 31.38], [-7.82, 8.57, 31.39], [-13.41, 5.04, 31.4], [-9.8, 8.08, 29.26], [-11.48, 5.49, 29.29], [-11.28, 5.56, 27.27], [-7.85, 8.58, 27.37], [0.0, 0.0, 26.65], [-1.1, 6.06, 37.42], [-2.73, 3.53, 37.51], [-2.73, 3.53, 35.5], [-2.35, 1.52, 35.49], [-4.72, 3.03, 35.5], [-1.11, 6.05, 33.41], [-2.73, 3.53, 33.45], [-2.72, 3.53, 31.38], [-2.35, 1.51, 31.39], [-4.71, 3.03, 31.42], [-1.1, 6.02, 29.32], [-2.68, 3.57, 29.37], [-2.82, 3.53, 27.35], [-2.33, 1.5, 27.36], [-4.76, 2.98, 27.57], [-0.36, 2.02, 37.42], [1.25, 4.54, 37.51], [1.25, 4.54, 35.5], [-11.79, 7.57, 35.49], [-0.74, 4.04, 35.5], [-0.37, 2.02, 33.41], [1.25, 4.54, 33.45], [1.26, 4.54, 31.38], [-11.79, 7.56, 31.37], [-0.72, 4.03, 31.39], [-0.37, 2.01, 29.26], [1.3, 4.6, 29.29], [1.11, 4.52, 27.27], [-11.79, 7.56, 27.54], [-0.73, 4.03, 27.33], [-9.05, 4.04, 37.42], [-7.45, 6.55, 37.51], [-7.44, 6.56, 35.5], [-7.07, 4.54, 35.49], [-9.43, 6.05, 35.5], [-9.06, 4.03, 33.41], [-7.45, 6.56, 33.45], [-7.46, 6.56, 31.38], [-7.08, 4.54, 31.42], [-9.45, 6.06, 31.39], [-9.08, 4.07, 29.32], [-7.5, 6.52, 29.37], [-7.36, 6.56, 27.36], [-7.08, 4.51, 27.33], [-9.44, 6.05, 27.33], [-5.08, 5.05, 37.42], [-3.47, 7.56, 37.51], [-6.7, 2.52, 35.5], [-3.1, 5.55, 35.49], [-5.46, 7.06, 35.5], [-5.09, 5.04, 33.41], [-6.7, 2.52, 33.45], [-6.7, 2.52, 31.44], [-3.1, 5.55, 31.42], [-5.46, 7.06, 31.42], [-5.09, 5.04, 29.35], [-3.47, 7.56, 29.42], [-6.7, 2.52, 27.51], [-3.1, 5.58, 27.33], [-5.42, 7.11, 27.57]], "largest_force_eV_per_A": 0.036}, "run_times": ["structure search with the learned potential PET-MAD and D3 (219 atoms): 443 s on 16 vCPUs (Intel Xeon).", "r²SCAN+rVV10 potentials and edges of a bulk crystal in our DFT code (12 atoms): 5 s on 16 vCPUs (AMD EPYC).", "HSE06 band edges of a bulk crystal in our DFT code (12 atoms): 9 s on 16 vCPUs (AMD EPYC).", "r²SCAN+rVV10 relaxation of a slab in our DFT code, 4 runs (75 to 219 atoms): 387 to 14,565 s each on 16 vCPUs (Intel Xeon).", "r²SCAN+rVV10 single point of a slab in our DFT code, 3 runs (75 to 219 atoms): 242 to 9,175 s each on 16 vCPUs (Intel Xeon).", "r²SCAN+rVV10 relaxation of a slab in our DFT code, 2 runs (144 to 219 atoms): 119 to 2,227 s each on 16 vCPUs (Intel Xeon).", "r²SCAN+rVV10 single point of a slab in our DFT code, 2 runs (144 to 219 atoms): 214 to 419 s each on 16 vCPUs (Intel Xeon)."]}